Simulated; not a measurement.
{"material": "amorphous As₃₉Si₈Se₃₅S₁₈", "family": "chalcogenide glasses", "design": {"Ge": 0, "As": 39, "Sb": 0, "Si": 8, "Ga": 0, "chalcogens": {"Se": 66, "S": 34}}, "nominal_atomic_percent": {"As": 39, "Si": 8, "Se": 34.98, "S": 18.02}, "method": "One small cell of this glass, which a learned potential quenched from the melt. r²SCAN-D3 in the DFT code relaxed the atoms without spin, in a cell whose volume the potential had set, and HSE06 was run on the result. A gap lies between a cell's highest filled and lowest empty levels at Γ. The gap without tail states leaves about four orbitals per hundred atoms out of each band. The formation energy is from the elements' crystals, with no correction. The quench is many orders of magnitude faster than any real melt's, and the glass has no hydrogen or pores, so a deposited film may be denser or lighter. This composition may crystallise or unmix when it is really melted. In tests r²SCAN-D3 lowered the potential's resting cells by 20 to 75 meV/atom, so the potential's structures are approximate.", "check_against_measurements": "None of these values has been checked against measurements.", "atoms_in_the_cell": {"As": 30, "S": 14, "Se": 27, "Si": 6}, "shows_crystalline_order": false, "formation_energy_ev_per_atom": -0.141, "r2scan_gap_ev": 1.112, "r2scan_gap_without_tail_states_ev": 1.792, "hse06_gap_ev": 1.562, "hse06_gap_without_tail_states_ev": 2.321, "relaxation": {"converged": true, "steps": 23, "energy_change_ev": -1.351, "largest_force_left_ev_per_angstrom": 0.041}, "structure_from_the_learned_potential": {"cubic_cell_side_angstrom": 13.184, "positions_angstrom": {"As": [[12.354, 12.163, 4.25], [5.9, 1.132, 6.196], [12.95, 3.612, 12.083], [2.746, 1.867, 11.049], [6.959, 4.59, 11.375], [8.137, 8.875, 5.78], [6.765, 0.946, 3.817], [0.514, 12.016, 2.157], [3.991, 7.364, 10.111], [10.323, 12.068, 0.319], [8.735, 0.927, 10.326], [10.659, 3.276, 7.84], [0.321, 11.639, 9.488], [8.162, 3.675, 0.135], [11.304, 6.998, 6.779], [8.898, 0.953, 12.839], [7.727, 3.794, 5.855], [9.443, 12.048, 2.645], [8.742, 6.772, 0.464], [5.268, 3.477, 5.764], [1.042, 2.94, 8.356], [7.478, 8.02, 2.269], [4.937, 11.113, 7.302], [5.166, 9.74, 5.175], [7.089, 10.239, 1.186], [3.153, 5.659, 7.139], [2.22, 10.45, 3.173], [3.208, 9.801, 10.132], [8.822, 10.325, 12.552], [5.822, 12.84, 11.188]], "S": [[7.188, 10.667, 4.74], [9.147, 11.953, 7.522], [12.559, 3.76, 3.763], [11.788, 6.447, 2.076], [10.127, 5.888, 5.168], [6.115, 7.879, 6.026], [6.313, 10.083, 8.85], [4.081, 11.626, 2.612], [9.645, 9.143, 9.137], [3.326, 0.147, 5.664], [7.999, 1.848, 6.944], [11.401, 12.022, 10.338], [11.272, 3.294, 0.43], [6.549, 1.63, 10.261]], "Se": [[0.492, 1.328, 11.795], [3.632, 13.143, 12.16], [0.086, 7.106, 5.375], [1.815, 3.824, 6.267], [2.925, 9.906, 7.735], [4.962, 4.277, 8.006], [8.063, 2.977, 3.614], [4.819, 1.92, 2.808], [6.792, 0.029, 0.201], [10.103, 2.931, 10.186], [12.592, 10.631, 7.475], [2.651, 1.128, 8.737], [10.864, 0.666, 3.415], [5.263, 7.131, 2.212], [2.051, 6.27, 9.196], [5.333, 9.885, 12.732], [5.808, 3.824, 0.144], [11.931, 5.272, 8.398], [2.044, 8.931, 1.289], [1.477, 0.96, 2.646], [3.36, 6.683, 12.303], [10.297, 8.627, 0.123], [12.417, 1.622, 7.466], [10.869, 10.371, 3.64], [1.255, 4.389, 0.636], [7.363, 6.982, 11.71], [0.885, 9.638, 10.707]], "Si": [[11.954, 5.784, 4.094], [8.189, 10.065, 7.869], [12.473, 4.454, 1.751], [4.128, 8.263, 0.586], [10.687, 10.955, 8.646], [3.451, 0.261, 3.593]]}}, "structure_relaxed_by_dft": {"cubic_cell_side_angstrom": 13.184, "positions_angstrom": {"As": [[12.372, 11.632, 4.309], [5.624, 1.36, 6.405], [0.855, 3.97, 12.166], [3.194, 1.819, 10.764], [7.231, 4.392, 11.787], [7.839, 8.921, 5.919], [6.361, 0.773, 4.082], [0.268, 11.581, 2.054], [3.998, 7.403, 9.928], [10.269, 12.496, 0.67], [8.843, 0.838, 10.36], [10.597, 3.2, 7.721], [0.265, 11.359, 9.341], [8.781, 3.792, 0.447], [11.183, 7.013, 6.729], [8.769, 1.149, 12.951], [7.707, 3.803, 5.779], [9.342, 12.363, 3.005], [8.995, 7.024, 0.176], [5.216, 3.726, 5.729], [1.041, 2.939, 8.373], [7.745, 8.169, 2.03], [4.457, 11.371, 7.107], [4.829, 9.688, 5.26], [7.076, 10.361, 1.167], [3.092, 5.743, 7.077], [2.175, 10.129, 2.978], [3.2, 9.762, 10.188], [8.868, 10.807, 12.683], [6.104, 12.654, 11.375]], "S": [[6.87, 10.549, 4.647], [9.122, 11.919, 7.516], [12.568, 3.87, 3.667], [12.311, 6.668, 2.05], [10.169, 6.029, 4.938], [5.82, 7.927, 6.305], [6.0, 10.571, 8.829], [3.927, 11.454, 2.455], [9.155, 9.176, 9.289], [2.448, 12.519, 5.404], [7.644, 2.059, 7.18], [11.388, 11.801, 10.337], [12.004, 3.837, 0.024], [6.614, 1.218, 10.053]], "Se": [[0.992, 1.63, 11.726], [3.724, 12.801, 11.533], [0.063, 7.22, 5.487], [1.717, 3.923, 6.303], [2.677, 9.88, 7.834], [5.01, 4.55, 7.969], [7.965, 2.534, 3.728], [4.358, 1.744, 3.123], [6.551, 0.638, 0.32], [9.863, 3.009, 10.072], [12.313, 10.113, 7.587], [2.641, 1.146, 8.518], [11.068, 0.477, 4.055], [5.494, 7.385, 2.279], [2.009, 6.308, 9.156], [5.562, 9.706, 12.556], [6.524, 4.147, 0.891], [11.65, 5.239, 8.408], [2.192, 8.622, 1.047], [1.259, 0.554, 2.166], [3.752, 6.467, 12.15], [10.364, 8.908, 12.959], [12.438, 1.653, 7.405], [10.448, 10.29, 3.584], [1.958, 4.319, 1.145], [7.629, 6.727, 11.427], [0.908, 9.681, 10.934]], "Si": [[12.081, 5.928, 4.025], [7.854, 10.216, 7.92], [12.99, 4.648, 1.736], [4.32, 8.133, 0.457], [10.469, 10.769, 8.721], [3.011, 13.106, 3.504]]}}, "run_times": ["a learned potential's quench at 0.5 K/ps in LAMMPS, 4 melts to a run, 4 runs (400 atoms): 7,067 to 7,832 s each on 4 vCPUs (AMD EPYC).", "a learned potential's quench of 6 small cells in LAMMPS (77 atoms): 290 s on 4 vCPUs (AMD EPYC).", "r²SCAN-D3 relaxation, 6 runs (77 to 81 atoms): 139 to 544 s each on 16 vCPUs (AMD EPYC).", "r²SCAN-D3 single point, 6 runs (77 to 81 atoms): 9 to 17 s each on 16 vCPUs (AMD EPYC).", "HSE06 single point, 6 runs (77 to 81 atoms): 27 to 56 s each on 16 vCPUs (AMD EPYC)."]}